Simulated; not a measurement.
{"formula": "Cs2MoO2F4", "space_group": "Cmc2_1", "property": "effective masses", "method": {"name": "r²SCAN without spin–orbit coupling or phonons, as the bare bands' conductivity masses, averaged over each edge's carriers at 300 K", "program": "The DFT code and BoltzTraP2 26.3.1"}, "notes": ["A carrier's mass is the harmonic mean over directions.", "The distance to the next band is the least at one k-point, among the states within 0.1 eV of the edge.", "A density-of-states mass gives the effective density of states at 300 K, and can lie under the conductivity mass where a band isn't parabolic.", "Values are capped at 50 mₑ. A heavier mass is only rough, and the interpolation's noise can make it far too light.", "Coordinates of k are in the reciprocal axes of the conventional cell.", "The remaining notes are on the crystal's structure and ground state.", "In a wide-gap oxide of Ti, V, Nb, Ta, Mo or W, the gap in r²SCAN is typically 0 to 15% below the measured edge of absorption, by our tests."], "caution": "Some of these results are doubtful; see the notes after them.", "structure": {"cell": {"a": 6.25, "b": 14.85, "c": 7.375}, "sites": [["Cs", "4a", 0, 0.0487, 0], ["Cs", "4a", 0, 0.2729, 0.4956], ["Mo", "4a", 0, 0.386, 0.9814], ["O", "8b", 0.2144, 0.3821, 0.835], ["F", "4a", 0, 0.2558, 0.0235], ["F", "4a", 0, 0.4873, 0.5218], ["F", "8b", 0.2118, 0.3829, 0.1938]], "relaxed_in": "r²SCAN", "starting_structure": "a guess, made by putting other elements into another crystal's structure, and relaxing or resizing it with learned potentials"}, "values": {"electron_mass_mₑ": "over 50", "electron_masses_by_direction_mₑ": {"along c": 34, "along a": "over 50", "along b": "over 50"}, "electron_density_of_states_mass_mₑ": 27, "effective_density_of_conduction_states_at_300_K_per_cm3": 3.6e+21, "conduction_bottom_at": "zone-boundary point k = (0.5, 0.5, 0)", "distance_to_the_next_conduction_band_eV": 0.0, "hole_mass_mₑ": 21, "hole_masses_by_direction_mₑ": {"along a": 11, "along c": 20, "along b": "over 50"}, "hole_density_of_states_mass_mₑ": 21, "effective_density_of_valence_states_at_300_K_per_cm3": 2.4e+21, "valence_top_at": "zone-boundary point k = (0, 0, 0.5)", "distance_to_the_next_valence_band_eV": 0.0}, "ground_state": {"method": "r²SCAN", "program": "dft", "energy_above_hull_meV_per_atom": 0, "magnetic_order": "none"}, "notes_on_the_results": {"notes": ["Electrons, whose edge lies at the zone-boundary point k = (0.5, 0.5, 0): 33.5 mₑ along c, 77 along a and 150 along b, with a harmonic mean of 61. Their density-of-states mass, with all bands and valleys, is 27.3 mₑ. At the edge's own wavevector, the next band lies 0.09 eV higher. Among the states within 0.1 eV of the edge, that vertical distance falls to zero.", "Holes, whose edge lies at the zone-boundary point k = (0, 0, 0.5): 11.0 mₑ along a, 20.2 along c and 230 along b, with a harmonic mean of 20.7. Their density-of-states mass, with all bands and valleys, is 20.7 mₑ. Two bands meet at the edge, to within 5 meV."], "on_the_method": {"known_error": "We have no test on bands as narrow as its electrons' and holes', whose masses depend strongly on the functional, and whose real carriers often hop as small polarons."}}, "run_times": {"this_property": ["r²SCAN single point with band energies, 4 runs (18 atoms, 36 k-points): from 10 s (bands at 37 k-points) to 54 s (bands at 120 k-points) on 16 vCPUs, summing to 2.3 min.", "r²SCAN single point with band energies (18 atoms, 36 k-points, bands at 1 k-point): 22 s on 4 vCPUs (Intel Xeon).", "BoltzTraP2, band interpolation and Boltzmann transport (18 atoms, 6 bands, 117 irreducible k-points): 4 s on 4 vCPUs (AMD EPYC).", "Together these used 38 vCPU-minutes."]}}